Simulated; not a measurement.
{"interface": "coincidence interface of tetragonal WSi2(110) with Ta-terminated WC-type TaN(0001)", "series": ["Clean interfaces of tetragonal WSi2(110) with liners and caps", "Clean interfaces of conductors with Ta-terminated WC-type TaN(0001)"], "method": "Plane-wave PAW r²SCAN in our DFT code, at 0 K, with a smooth cutoff centred on 510 eV. The cell is a superlattice of 135 atoms and 71 Å², with no vacuum. The wire, WSi2, has its own lattice, and its partner is strained to fit. The atoms and the period were relaxed with 3×3 k-points in the plane and 0.25 eV of Gaussian smearing. The works are from single points with 5×5 k-points and 0.2 eV, extrapolated to no smearing, each with a search for lower electronic states, magnetic ones included. The superlattice's k-points are staggered along z on purpose, for which our DFT code can warn of an asymmetric mesh. A parted cell has 13 Å of vacuum and a dipole correction, and was shaken and relaxed, with the atoms at the superlattice's second interface held. No reconstruction of a bare face was searched for. r²SCAN+rVV10, PBEsol and RPBE are single points on those structures, scaled to their own volumes of WSi2.", "search": "The learned potentials PET-MAD-XS and PET-MAD proposed forms of a slab, in three independent searches. They made 78 relaxations and 176 short anneals, over translations of one crystal and over the number of WSi2 formula units at the interface. DFT's low forms then had 8 anneals of 20 ps on another learned potential. The orientation and the partner's termination were chosen, and not searched. The interface was kept sharp, so mixing and reaction weren't tried. The wire's termination was chosen too, and it kept its formula, though a real interface may be richer in one of its elements. r²SCAN relaxed 8 of the forms. The lowest (on the finer mesh, where several were close), or a more symmetric one within 0.03 eV of it, was closed into the superlattice, whose second interface is as cut. That was relaxed again when shaken. Nothing there was over 0.05 eV lower.", "known_errors": "On the same structures of nine interfaces with small repeats and no magnetic metal, two of them with compound wires, VASP's r²SCAN (with rVV10 for one), on other k-points, gave works of separation within 0.05 J/m², and within 1.4%, of our DFT code's. In 12 interfaces with elemental wires that were drawn at random, and in five on SiO2, further anneals of twice the length, from another seed, found no form over 0.05 eV lower. No conductor's thickness was tested. A real liner is often amorphous, off its formula, oxidised or mixed with the wire, and a small cell has no widely spaced misfit dislocations.", "lab_check": "This sort missed its lab check, of works of adhesion. Differences between pairs were off by 1.35 J/m², or 143% of their measured size. Ours was the weakest of the one to three interfaces that we calculated for a pair. Those are at 0 K, and their bare faces can be far more reactive than real ones, while most measurements were made hot.", "works": {"about": "The work of adhesion parts the two materials, and leaves a perfect face of WSi2. It's also the work of separation. The last work parts the wire itself, and leaves its 12 nearest atoms in the cell on the partner, in the nearest minimum.", "work_of_adhesion_J_m2": {"r²SCAN": 4.76, "r²SCAN+rVV10": 5.36, "PBEsol": 4.96, "RPBE": 4.17}, "work_of_parting_within_the_wire_J_m2": {"r²SCAN": 4.04, "r²SCAN+rVV10": 4.63, "PBEsol": 4.38, "RPBE": 3.51}, "weaker_cut_by_the_works_of_separation_and_of_parting": {"within the wire": ["r²SCAN", "r²SCAN+rVV10", "PBEsol", "RPBE"]}}, "r²SCAN": {"surface_cells_of_wire_and_partner": [4, 9], "angle_between_their_shortest_lattice_vectors_deg": 0.2, "wire_strain_percent": 0, "partner_principal_strains_percent": [3.1, 2.3], "wire_thickness_A": 13.7, "partner_thickness_A": 11.0, "wire_atoms_in_a_full_layer": 12, "wire_atoms_added_at_the_interface": 0, "wires_outer_layers": [{"atoms": 12, "spacing_from_the_partners_first_layer_A": 2.37}], "pairs_across_the_interface": {"Si-N": {"shortest_A": 3.71}, "Si-Ta": {"shortest_A": 2.53, "within_3.37_A": {"pairs_per_nm2": 26.8, "mean_A": 2.85}}, "W-N": {"shortest_A": 3.86}, "W-Ta": {"shortest_A": 2.58, "within_3.98_A": {"pairs_per_nm2": 24.0, "mean_A": 3.27}}}, "layers": {"the wire's first layer": {"Si": {"atoms": 8, "bader_charge_e": -0.29, "range_of_heights_A": 0.45}, "W": {"atoms": 4, "bader_charge_e": -0.13, "range_of_heights_A": 0.03}}, "the partner's first layer": {"Ta": {"atoms": 9, "bader_charge_e": 1.13, "range_of_heights_A": 0.2}}, "the wire's middle": {"Si": {"atoms": 16, "bader_charge_e": -0.05}, "W": {"atoms": 8, "bader_charge_e": 0.1}}, "the partner's middle": {"N": {"atoms": 9, "bader_charge_e": -1.67}, "Ta": {"atoms": 18, "bader_charge_e": 1.68}}}, "work_functions_of_the_bare_faces_eV": {"wire": 4.24, "partner, as strained": 5.05}, "sum_of_the_sizes_of_the_atoms_moments_muB": {"joined": 0.0, "parted between the materials": 3.3, "parted within the wire": 0.0}, "with_more_or_fewer_of_the_wires_atoms": {"about": "These are on the relaxations' mesh, with atoms taken from or given to bulk WSi2. The search's slabs have only about 8 Å of the wire, with a free face, and could slide and rebuild.", "lowest_slab_found_by_atoms_added_eV": {"-3": 2.11, "0": 0.0, "+3": 6.77, "+9": 3.42, "+12": 0.07, "+15": 8.11}}}, "structure": {"about": "The superlattice's repeat, relaxed in r²SCAN, in Å. The interface is at z = 12.36, with the wire below it, and x is the wire's [-111].", "cell": [[9.029, 0.0, 0.0], [4.46, 7.851, 0.0], [-0.123, 0.212, 24.719]], "atoms": ["Si 12.507 6.702 0.018", "Si 3.441 1.453 0.026", "Si 6.862 3.447 2.027", "Si 4.589 4.751 2.049", "Si 9.098 4.746 2.054", "Si 6.855 0.830 2.063", "Si 2.332 3.449 2.063", "Si 9.072 7.367 2.066", "W 6.836 6.052 2.067", "W 4.607 2.148 2.080", "W 9.116 2.123 2.085", "W 11.331 6.059 2.092", "Si 2.325 0.811 2.125", "Si 4.581 7.372 2.126", "Si 7.943 6.702 4.331", "Si 5.718 5.405 4.334", "Si 7.998 1.491 4.340", "W 3.458 4.098 4.341", "Si 10.223 2.784 4.342", "W 7.972 4.097 4.345", "W 5.739 0.173 4.347", "Si 3.488 1.489 4.354", "Si 5.722 2.787 4.355", "Si 12.454 6.706 4.360", "Si 10.224 5.408 4.362", "W 1.227 0.167 4.363", "W 6.826 6.061 6.605", "Si 2.337 3.444 6.606", "Si 4.568 4.742 6.607", "Si 6.864 0.824 6.612", "Si 9.092 7.375 6.613", "W 4.600 2.130 6.620", "W 9.115 2.133 6.623", "Si 9.085 4.740 6.625", "W 11.346 6.060 6.626", "Si 6.862 3.444 6.627", "Si 4.569 7.379 6.633", "Si 2.336 0.822 6.636", "Si 5.718 5.419 8.841", "Si 7.927 6.698 8.842", "W 3.450 4.087 8.875", "W 7.964 4.104 8.882", "W 5.758 0.171 8.887", "W 1.224 0.181 8.900", "Si 3.472 1.476 8.902", "Si 5.721 2.776 8.904", "Si 10.225 5.401 8.904", "Si 10.235 2.793 8.913", "Si 12.472 6.721 8.918", "Si 8.001 1.490 8.940", "Si 9.037 7.351 10.941", "Si 4.590 4.791 10.949", "W 6.796 6.032 11.125", "W 9.122 2.265 11.136", "W 4.593 2.083 11.144", "W 11.360 6.031 11.154", "Si 6.786 3.443 11.224", "Si 2.426 3.432 11.239", "Si 9.049 4.837 11.244", "Si 2.328 0.731 11.260", "Si 6.899 0.765 11.288", "Si 4.559 7.427 11.391", "Ta 4.506 4.460 13.452", "Ta 9.060 7.094 13.460", "Ta 10.460 4.431 13.506", "Ta 7.627 4.423 13.532", "Ta 3.004 1.855 13.538", "Ta 6.054 1.875 13.554", "Ta 6.057 7.063 13.590", "Ta 12.005 7.051 13.615", "Ta 9.067 1.675 13.652", "N 4.542 2.680 14.956", "N 6.039 5.308 14.963", "N 3.007 5.306 14.968", "N 9.054 5.313 14.984", "N 7.530 7.946 14.992", "N 7.566 2.685 15.005", "N 1.515 2.688 15.006", "N 10.519 7.936 15.006", "N 4.505 7.865 15.075", "Ta 4.531 4.429 16.378", "Ta 7.541 4.432 16.391", "Ta 9.031 7.055 16.396", "Ta 10.552 4.428 16.401", "Ta 3.043 1.818 16.411", "Ta 6.057 1.818 16.412", "Ta 6.022 7.041 16.423", "Ta 12.036 7.040 16.441", "Ta 9.064 1.806 16.444", "N 6.025 5.299 17.819", "N 9.044 5.308 17.829", "N 4.541 2.685 17.834", "N 7.527 7.925 17.843", "N 3.018 5.301 17.843", "N 7.554 2.685 17.843", "N 10.525 7.917 17.852", "N 1.542 2.686 17.857", "N 4.502 7.916 17.867", "Ta 7.535 4.432 19.243", "Ta 4.525 4.431 19.245", "Ta 6.016 7.053 19.263", "Ta 6.061 1.812 19.274", "Ta 9.032 7.042 19.276", "Ta 10.550 4.431 19.285", "Ta 3.054 1.811 19.290", "Ta 9.066 1.811 19.295", "Ta 12.037 7.047 19.308", "N 5.983 5.327 20.612", "N 4.555 2.670 20.680", "N 9.033 5.284 20.680", "N 7.560 2.696 20.681", "N 7.547 7.917 20.694", "N 1.550 2.692 20.703", "N 3.017 5.288 20.718", "N 4.517 7.924 20.723", "N 10.522 7.920 20.730", "Ta 7.423 4.500 22.035", "Ta 4.520 4.399 22.071", "Ta 6.052 7.072 22.096", "Ta 6.108 1.781 22.132", "Ta 9.045 6.990 22.148", "Ta 9.100 1.890 22.154", "Ta 10.508 4.349 22.180", "Ta 3.102 1.817 22.225", "Ta 12.052 7.009 22.234", "Si 5.632 5.585 24.294", "Si 5.564 3.060 24.399", "Si 7.736 6.951 24.427", "Si 10.167 2.918 24.442", "Si 10.132 5.704 24.447", "Si 7.836 1.638 24.463", "W 3.317 4.338 24.533", "W 5.571 0.404 24.542", "W 7.966 4.250 24.550", "W 1.064 0.369 24.561"]}, "run_times": ["search for the interface's forms with the learned potentials PET-MAD-XS and PET-MAD, 3 runs (111 atoms): 488 to 1,109 s each on 16 vCPUs (AMD EPYC, Intel Xeon).", "r²SCAN relaxation of a bulk crystal, in our DFT code, 2 runs (2 to 6 atoms): 16 s each on 8 vCPUs (AMD EPYC).", "r²SCAN relaxation, in our DFT code, 4 runs (108 to 123 atoms): 149 to 394 s each on 16 vCPUs (AMD EPYC).", "r²SCAN relaxation, in our DFT code, 9 runs (111 to 135 atoms): 11 to 32 s each on one H200.", "anneals by molecular dynamics, and relaxations with a learned potential, and not DFT, 2 runs (111 to 123 atoms): 375 to 439 s each on one shared H100.", "r²SCAN single point, in our DFT code, 5 runs (111 to 135 atoms): 15 to 161 s each on one H200.", "search for the second interface's translation with the learned potential PET-MAD (135 atoms): 143 s on 8 vCPUs (AMD EPYC).", "r²SCAN+rVV10 relaxation of a bulk crystal, in our DFT code (6 atoms): 18 s on 8 vCPUs (AMD EPYC).", "r²SCAN+rVV10 single point, in our DFT code, 3 runs (135 atoms): 46 to 155 s each on one H200.", "PBEsol relaxation of a bulk crystal, in our DFT code (6 atoms): 22 s on 8 vCPUs (AMD EPYC).", "PBEsol single point, in our DFT code, 2 runs (135 atoms): 32 to 41 s each on one H200.", "RPBE relaxation of a bulk crystal, in our DFT code (6 atoms): 16 s on 8 vCPUs (AMD EPYC).", "RPBE single point, in our DFT code, 3 runs (135 atoms): 28 to 94 s each on one H200.", "PBEsol single point, in our DFT code (135 atoms): 50 s on one H100."]}